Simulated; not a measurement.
{"material": "Pm-3m ZrRu(111) on Pnma BaSi₂O₅(100)", "family": "metals on semiconductors and insulators", "design": {"substrate": "BaSi2O5", "film": "ZrRu", "fit": 1}, "method": "One abrupt interface between two stoichiometric slabs in vacuum, at 0 K, with the film strained to the substrate. Indices are on the axes of each space group's standard setting. Each crystal was relaxed beforehand in r²SCAN+rVV10 in VASP. The learned potential PET-MAD ranked its faces and endings, and with D3 chose the arrangement, and but for magnetic metals and some other magnets set the film's thinning and inner displacements and each slab's far face, which DFT holds as they are. r²SCAN+rVV10 in our DFT code (PAW, 480 eV, dipole correction) relaxed up to 6 Å on each side of the interface, and the same atoms of each slab alone, for up to three pairs of endings. The values are those of the pair with the highest work of separation less the cost of its two cuts, which is the potential's less what the bare slabs gain in DFT. Band edges are those of the unstrained bulk crystals in HSE06, plus any spin–orbit shift from r²SCAN in VASP, lined up by the atoms' potentials in each slab's middle, and followed to the interface along any field there.", "check_against_measurements": {"summary": "The barriers were compared with published measurements on 249 pairs, whatever face was measured and with a pair's two barriers related by its measured gap, and were 0.45 eV off for electrons and 0.53 for holes (root mean square), with the largest misses on wide gaps. Their differences between two substrates under one metal beat predicting none, though for electrons only narrowly without the gaps of over 5 eV, but those between two metals on one substrate didn't: they were 0.44 eV off against 0.38, though 70% of those measured at 0.2 eV or more had the right sign. The works were compared with those of 62 pairs, mostly from liquid drops on ceramics or glass and then raised by 28% (the median by which the solid metals' calculated surface energies exceed their liquids' measured surface tensions), and were 0.76 J/m² too high on average, most of all on nitrides, SiC and diamond, and their differences were worse than predicting none (1.04 against 0.54 J/m²). The dipole is unchecked. Where two metals' barriers were calculated to differ by 0.65 eV or more, the measured difference was typically a third of that, so a ranking of metals is the calculation's, and may not hold in real contacts. The 25 electron barriers that were calculated at 0.6 eV or less, with 1.5 eV or more for holes, were 0.5 eV too low on average. About a fifth of the library was added after this comparison: most of its magnets, ordered alloys and semimetals, every crystal of over 24 atoms, and those with Pr, Nd or a noble gas. Eleven electron barriers with those metals, seven of them Cr's, were then 0.77 eV off, or 0.43 without Cr on BN, which was 2.2 eV too low. Three more were stopped unfinished.", "properties": {"electron barrier": {"bar": "missed, with an error in a change of substrate of 0.63 eV, against a bar of 0.40 and 1.31 for predicting no change", "least_change_taken_as_resolved": "0.65 eV"}, "hole barrier": {"bar": "missed, with an error in a change of substrate of 0.80 eV, against a bar of 0.40 and 1.71 for predicting no change", "least_change_taken_as_resolved": "0.8 eV"}}, "failed": {"a barrier's change between two metals on one substrate": "an error of 0.44 eV, against a bar of 0.40 and 0.38 for predicting no change", "work of separation": "an error in a change of 1.04 J/m², against a bar of 0.45 and 0.54 for predicting no change"}}, "known_limit": "Against measurements of liquid metals on crystals with a gap, this method's works of separation did worse than predicting no change. They are those of ideal, clean faces, and can be many times the measured ones, above all on diamond, SiC and nitrides.", "warnings": ["Only those faces of BaSi₂O₅ that have small cells were tried, so it may have one of lower energy.", "Nothing tests how far the two crystals would react in time, or whether this interface could be grown. Other faces, endings or oxygen contents can give very different values."], "caution": "Some of these results are doubtful; see the notes after them.", "substrate": {"formula": "BaSi2O5", "space_group": "Pnma", "lattice_lengths_A": [13.518, 7.658, 4.581], "face": "(100)", "cells_in_the_ending": 1, "outer_planes_before_relaxing": "Ba, O₂ at 0.6 Å, Si₂O at 1.8 Å, O₂ at 2.4 Å", "on_the_relaxed_bare_face": "each element's outermost atom lies at a depth of 0.0 Å for Ba, 0.3 Å for O and 1.6 Å for Si", "hse06_gap_eV": 6.68, "r2scan_rvv10_gap_without_spin_orbit_coupling_eV": 5.45, "spin_orbit_coupling_included": true, "bare_ionisation_energy_eV": 6.08, "bare_electron_affinity_eV": -0.61}, "film": {"formula": "ZrRu", "space_group": "Pm-3m", "lattice_lengths_A": [3.254, 3.254, 3.254], "face": "(111)", "cells_in_the_ending": 1, "outer_planes_before_relaxing": "Zr, Ru at 0.9 Å, Zr at 1.9 Å, Ru at 2.8 Å", "on_the_relaxed_bare_face": "each element's outermost atom lies at a depth of 0.0 Å for Zr and 1.0 Å for Ru", "note": "The lattice lengths are the unstrained crystal's, and the bare levels the strained film's.", "bare_work_function_eV": 2.99}, "fit": "2 cells of ZrRu(111) on 1 of BaSi₂O₅(100), with [10-1] along [001], in 35.1 Å² and 76 atoms; the film is strained by −0.5% and −3.9% in the plane and +2.9% along its normal", "values": {"electron_barrier_eV": 0.85, "hole_barrier_eV": 5.84, "work_of_separation_J_per_m2": 1.02, "shortest_distance_across_A": 2.23, "interface_dipole_eV": 2.75}, "standard_errors": {}, "definitions": {"electron_barrier_eV": "The substrate's conduction edge less the Fermi level.", "hole_barrier_eV": "The Fermi level less the substrate's valence edge.", "work_of_separation_J_per_m2": "The energy to part the interface into two relaxed slabs, with the film still strained.", "shortest_distance_across_A": "The shortest distance between an atom of the substrate and one of the film.", "interface_dipole_eV": "How far joining raises the film's levels against the substrate's, from where a common vacuum level puts them."}, "search": ["the learned potential PET-MAD, with D3's dispersion, relaxed 32 placings of 2 pairs of endings, and has a work of separation of 1.20 J/m² for this one", "BaSi₂O₅ ends, before relaxing and in one cell of its face, in Ba, O₂ at 0.6 Å, Si₂O at 1.8 Å, O₂ at 2.4 Å", "ZrRu ends, before relaxing and in one cell of its face, in Zr, Ru at 0.9 Å, Zr at 1.9 Å, Ru at 2.8 Å"], "other_endings": ["in the same DFT with ZrRu ending in Ru, Zr at 0.9 Å, Ru at 1.9 Å, Zr at 2.8 Å, which ranks 0.06 J/m² behind: electron barrier 1.27 eV, hole barrier 5.41 eV, dipole +3.43 eV and work of separation 0.96 J/m², with a bare work function of 4.09 eV for ZrRu and Ru–O nearest across (its joined cell's furthest atom, of O, moved 0.72 Å)"], "bonding": "shortest distance across 2.23 Å (Zr–O, the film's atom first); contacts within 1.17 times their covalent radii and 0.7 Å of both atoms' shortest: Zr–O 5.7 per nm² at 2.23–2.32 Å, Ru–Ba 2.9 per nm² at 3.63 Å, Zr–Ba 2.9 per nm² at 3.84 Å", "structure": {"cell_A": [[4.581, 0.0, 0.0], [0.0, 7.658, 0.0], [0.0, 0.0, 46.08]], "symbols": "Ba O O O Si Si O O O O Si Si O O O Ba Ba O O O Si Si O O O O Si Si O O O Ba Ba O O O Si Si O O O O Si Si O O O Ba Ru Zr Ru Zr Ru Zr Ru Zr Ru Zr Ru Zr Ru Zr Ru Zr Ru Zr Ru Zr Ru Zr Ru Zr Ru Zr Ru Zr", "substrate_atoms": 48, "positions_from_the_learned_potential_A": [[3.26, 1.92, 6.62], [1.18, 3.42, 6.97], [1.18, 0.41, 6.97], [0.2, 5.74, 7.95], [0.65, 7.28, 8.23], [0.65, 4.21, 8.23], [3.88, 3.43, 8.75], [3.88, 0.41, 8.76], [1.59, 4.27, 9.58], [1.59, 7.21, 9.58], [2.92, 0.36, 10.08], [2.92, 3.47, 10.08], [2.48, 1.92, 10.36], [3.5, 4.11, 11.4], [3.5, 7.38, 11.4], [1.0, 5.74, 11.97], [3.58, 1.91, 13.14], [1.08, 3.55, 13.71], [1.08, 0.28, 13.71], [2.15, 5.74, 14.74], [1.67, 7.29, 15.03], [1.67, 4.2, 15.03], [2.99, 3.38, 15.53], [2.99, 0.45, 15.53], [0.7, 4.28, 16.35], [0.7, 7.21, 16.35], [3.96, 0.37, 16.84], [3.96, 3.46, 16.84], [4.44, 1.91, 17.14], [3.37, 4.11, 18.16], [3.37, 7.38, 18.16], [1.29, 5.74, 18.73], [3.29, 1.91, 19.9], [0.91, 3.49, 20.57], [1.46, 0.2, 20.64], [0.21, 5.8, 21.71], [0.89, 7.27, 21.97], [0.35, 4.19, 21.85], [3.46, 3.62, 22.31], [4.24, 0.55, 22.53], [1.14, 3.97, 23.27], [1.97, 7.03, 23.23], [3.15, 0.42, 23.73], [2.59, 3.38, 23.66], [2.36, 1.81, 23.85], [2.97, 4.1, 25.04], [3.87, 0.05, 25.11], [0.6, 5.52, 25.28], [0.11, 2.62, 39.46], [2.4, 3.88, 38.89], [2.4, 1.36, 37.8], [0.11, 2.63, 36.93], [2.4, 3.92, 35.95], [2.4, 1.38, 35.0], [0.11, 2.67, 34.02], [2.4, 3.95, 33.05], [2.39, 1.4, 32.1], [0.09, 2.71, 31.13], [2.42, 3.97, 30.17], [2.31, 1.41, 29.21], [0.1, 2.73, 28.34], [2.58, 3.85, 27.29], [2.4, 6.45, 39.46], [0.11, 0.06, 38.89], [0.11, 5.19, 37.8], [2.4, 6.46, 36.93], [0.11, 0.09, 35.95], [0.11, 5.21, 35.0], [2.4, 6.5, 34.02], [0.11, 0.12, 33.05], [0.12, 5.24, 32.08], [2.42, 6.5, 31.1], [0.08, 0.16, 30.17], [0.18, 5.31, 29.1], [2.43, 6.53, 28.3], [4.4, 0.38, 27.23]], "relaxed_positions_A": [[3.26, 1.92, 6.62], [1.18, 3.42, 6.97], [1.18, 0.41, 6.97], [0.2, 5.74, 7.95], [0.65, 7.28, 8.23], [0.65, 4.21, 8.23], [3.88, 3.43, 8.75], [3.88, 0.41, 8.76], [1.59, 4.27, 9.58], [1.59, 7.21, 9.58], [2.92, 0.36, 10.08], [2.92, 3.47, 10.08], [2.48, 1.92, 10.36], [3.5, 4.11, 11.4], [3.5, 7.38, 11.4], [1.0, 5.74, 11.97], [3.58, 1.91, 13.14], [1.08, 3.55, 13.71], [1.08, 0.28, 13.71], [2.15, 5.74, 14.74], [1.67, 7.29, 15.03], [1.67, 4.2, 15.03], [2.99, 3.38, 15.53], [2.99, 0.45, 15.53], [0.7, 4.28, 16.35], [0.7, 7.21, 16.35], [3.96, 0.37, 16.84], [3.96, 3.46, 16.84], [4.44, 1.91, 17.14], [3.37, 4.11, 18.16], [3.37, 7.38, 18.16], [1.29, 5.74, 18.73], [3.29, 1.91, 19.9], [0.92, 3.48, 20.48], [1.46, 0.2, 20.53], [0.25, 5.8, 21.57], [0.91, 7.27, 21.89], [0.37, 4.19, 21.78], [3.48, 3.65, 22.23], [4.26, 0.54, 22.43], [1.17, 4.0, 23.18], [2.0, 7.02, 23.12], [3.17, 0.42, 23.65], [2.61, 3.39, 23.59], [2.37, 1.81, 23.7], [2.99, 4.08, 24.98], [3.88, 0.05, 25.02], [0.62, 5.52, 25.25], [0.11, 2.63, 39.4], [2.4, 3.9, 38.84], [2.4, 1.37, 37.74], [0.11, 2.65, 36.87], [2.4, 3.93, 35.9], [2.4, 1.39, 34.94], [0.11, 2.68, 33.96], [2.4, 3.96, 32.99], [2.39, 1.41, 32.06], [0.1, 2.71, 31.07], [2.43, 3.96, 30.12], [2.32, 1.39, 29.15], [0.11, 2.7, 28.31], [2.59, 3.85, 27.25], [2.4, 6.46, 39.4], [0.11, 0.07, 38.84], [0.11, 5.2, 37.74], [2.4, 6.47, 36.87], [0.11, 0.1, 35.9], [0.11, 5.22, 34.94], [2.4, 6.51, 33.96], [0.11, 0.13, 32.99], [0.12, 5.24, 32.05], [2.41, 6.51, 31.05], [0.08, 0.16, 30.14], [0.18, 5.3, 29.05], [2.42, 6.5, 28.24], [4.41, 0.37, 27.17]], "largest_force_eV_per_A": 0.03}, "notes_on_the_results": {"warnings": ["The slab of BaSi₂O₅ carries a field, by which its levels are put 0.29 eV lower at the interface than in its middle. The values are less sure for that."]}, "run_times": ["structure search with the learned potential PET-MAD and D3 (76 atoms): 232 s on 16 vCPUs (Intel Xeon).", "r²SCAN+rVV10 potentials and edges of a bulk crystal in our DFT code (32 atoms): 9 s on 16 vCPUs (AMD EPYC).", "HSE06 band edges of a bulk crystal in our DFT code (32 atoms): 20 s on 60 vCPUs (Intel Xeon).", "r²SCAN+rVV10 relaxation of a slab in our DFT code (76 atoms): 1,412 s on 16 vCPUs (Intel Xeon).", "r²SCAN+rVV10 single point of a slab in our DFT code (76 atoms): 1,016 s on 16 vCPUs (Intel Xeon).", "r²SCAN+rVV10 relaxation of a slab in our DFT code, 3 runs (28 to 48 atoms): 27 to 61 s each on 16 vCPUs (Intel Xeon).", "r²SCAN+rVV10 single point of a slab in our DFT code, 4 runs (28 to 76 atoms): 47 to 139 s each on 16 vCPUs (Intel Xeon).", "r²SCAN+rVV10 relaxation of a slab in our DFT code (76 atoms): 307 s on 16 vCPUs (Intel Xeon)."]}